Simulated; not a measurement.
{"material": "amorphous Ge₃₂Si₁₀Te₃₆.₅Se₂₁.₅", "family": "chalcogenide glasses", "design": {"Ge": 32, "As": 0, "Sb": 0, "Si": 10, "Ga": 0, "chalcogens": {"Te": 63, "Se": 37}}, "nominal_atomic_percent": {"Ge": 32, "Si": 10, "Te": 36.54, "Se": 21.46}, "method": "One small cell of this glass, which a learned potential quenched from the melt. r²SCAN-D3 in the DFT code relaxed the atoms without spin, in a cell whose volume the potential had set, and HSE06 was run on the result. A gap lies between a cell's highest filled and lowest empty levels at Γ. The gap without tail states leaves about four orbitals per hundred atoms out of each band. The formation energy is from the elements' crystals, with no correction. The quench is many orders of magnitude faster than any real melt's, and the glass has no hydrogen or pores, so a deposited film may be denser or lighter. This composition may crystallise or unmix when it is really melted. In tests r²SCAN-D3 lowered the potential's resting cells by 20 to 75 meV/atom, so the potential's structures are approximate.", "check_against_measurements": "None of these values has been checked against measurements.", "atoms_in_the_cell": {"Ge": 25, "Se": 17, "Si": 8, "Te": 29}, "shows_crystalline_order": false, "formation_energy_ev_per_atom": -0.05, "r2scan_gap_ev": 0.63, "r2scan_gap_without_tail_states_ev": 1.196, "hse06_gap_ev": 0.915, "hse06_gap_without_tail_states_ev": 1.576, "relaxation": {"converged": true, "steps": 24, "energy_change_ev": -2.348, "largest_force_left_ev_per_angstrom": 0.026}, "structure_from_the_learned_potential": {"cubic_cell_side_angstrom": 13.591, "positions_angstrom": {"Ge": [[13.476, 8.992, 1.879], [4.588, 0.344, 0.975], [10.671, 1.766, 4.395], [1.105, 4.306, 13.242], [6.869, 1.197, 12.261], [9.458, 4.479, 12.892], [1.212, 1.276, 5.927], [7.475, 5.07, 7.649], [6.908, 7.426, 12.816], [5.432, 11.651, 10.544], [10.08, 11.743, 7.685], [10.082, 10.761, 9.989], [1.237, 7.144, 5.465], [8.682, 12.803, 1.644], [10.03, 11.56, 13.434], [12.094, 12.472, 6.424], [2.899, 8.85, 4.407], [9.313, 3.36, 2.941], [8.61, 0.163, 7.354], [12.712, 4.611, 1.424], [4.85, 5.622, 5.555], [7.919, 3.528, 9.576], [1.942, 10.024, 7.536], [10.743, 6.417, 9.621], [0.013, 10.56, 6.009]], "Se": [[11.481, 6.217, 13.413], [4.458, 0.505, 12.226], [9.271, 10.24, 5.965], [7.105, 13.336, 5.543], [3.937, 10.049, 6.234], [7.521, 11.011, 2.749], [7.275, 9.836, 12.694], [10.366, 12.981, 3.606], [0.719, 2.427, 11.722], [0.853, 12.518, 10.756], [8.356, 7.071, 10.704], [3.608, 9.985, 10.995], [3.204, 0.044, 5.306], [0.15, 0.061, 7.685], [2.642, 4.577, 5.178], [4.161, 11.83, 2.0], [12.059, 9.63, 10.758]], "Si": [[10.286, 6.879, 1.657], [2.364, 11.258, 9.589], [13.355, 11.003, 12.066], [8.18, 9.375, 10.616], [1.142, 3.948, 10.091], [2.606, 12.975, 3.217], [8.533, 11.87, 4.572], [1.891, 3.351, 6.966]], "Te": [[1.245, 9.372, 13.242], [0.929, 6.636, 2.405], [7.831, 6.332, 1.478], [10.177, 2.189, 6.913], [10.447, 3.713, 10.381], [9.659, 6.366, 7.18], [12.408, 8.297, 5.615], [13.257, 2.045, 3.909], [3.955, 12.954, 8.709], [6.945, 1.146, 9.103], [3.357, 3.342, 9.009], [6.723, 10.103, 8.717], [12.457, 12.554, 0.226], [10.966, 5.465, 3.665], [5.378, 6.606, 7.908], [10.819, 9.281, 2.067], [4.953, 7.339, 3.632], [1.661, 7.526, 8.133], [6.938, 1.349, 1.625], [4.302, 6.949, 12.715], [0.731, 11.206, 3.493], [9.69, 13.017, 11.223], [6.748, 3.838, 5.431], [6.58, 3.883, 11.801], [10.668, 2.502, 0.746], [0.944, 6.117, 11.31], [13.295, 4.112, 8.006], [3.698, 4.504, 0.329], [2.47, 1.549, 1.88]]}}, "structure_relaxed_by_dft": {"cubic_cell_side_angstrom": 13.591, "positions_angstrom": {"Ge": [[13.509, 9.204, 1.962], [4.982, 12.39, 0.584], [10.598, 1.811, 4.163], [1.324, 4.739, 13.119], [7.595, 1.357, 12.632], [9.399, 4.631, 12.766], [1.204, 1.319, 5.689], [7.447, 5.231, 7.766], [6.944, 7.435, 12.773], [5.069, 11.855, 10.275], [10.216, 11.762, 7.743], [10.106, 10.799, 10.067], [1.443, 7.403, 5.294], [8.576, 12.681, 1.625], [9.972, 11.444, 13.412], [12.098, 12.554, 6.287], [3.358, 9.07, 4.729], [9.085, 3.302, 2.749], [8.661, 0.163, 7.395], [13.188, 4.845, 1.522], [4.86, 5.731, 5.854], [7.876, 3.594, 9.628], [1.77, 10.004, 7.65], [10.72, 6.436, 9.727], [13.346, 10.374, 6.212]], "Se": [[11.726, 6.175, 13.496], [5.264, 13.529, 11.977], [9.34, 10.226, 6.064], [7.073, 13.26, 5.645], [3.787, 10.572, 6.519], [7.524, 10.813, 2.856], [7.044, 9.871, 12.575], [10.163, 12.969, 3.549], [0.858, 2.784, 11.737], [0.523, 12.571, 10.715], [8.181, 7.204, 10.551], [3.499, 10.152, 10.93], [3.152, 0.238, 4.753], [0.284, 0.093, 7.519], [2.607, 4.902, 5.146], [3.709, 10.477, 2.801], [11.898, 9.562, 11.126]], "Si": [[10.44, 6.822, 1.674], [2.111, 11.392, 9.591], [13.217, 11.1, 12.207], [8.11, 9.568, 10.554], [1.258, 4.141, 9.956], [2.451, 12.363, 3.123], [8.454, 11.779, 4.667], [1.855, 3.416, 6.806]], "Te": [[1.251, 9.552, 13.353], [1.198, 6.941, 2.459], [7.947, 6.479, 1.428], [10.115, 2.221, 6.701], [10.435, 3.739, 10.278], [9.687, 6.443, 7.273], [12.477, 8.024, 5.614], [13.213, 1.871, 3.674], [3.573, 13.179, 8.619], [7.033, 1.174, 9.141], [3.38, 3.366, 8.775], [6.769, 10.638, 8.725], [12.339, 12.61, 0.401], [10.77, 5.305, 3.643], [5.342, 6.775, 8.184], [10.892, 9.235, 2.179], [5.297, 7.479, 4.019], [2.029, 7.45, 7.992], [6.594, 0.873, 1.649], [4.374, 7.314, 13.217], [0.128, 11.349, 3.643], [9.73, 13.043, 11.225], [6.615, 3.851, 5.704], [6.544, 3.894, 11.89], [10.224, 2.42, 0.459], [1.219, 6.406, 11.052], [13.307, 4.126, 7.919], [3.851, 4.798, 0.523], [2.537, 13.501, 0.913]]}}, "run_times": ["a learned potential's quench at 0.5 K/ps in LAMMPS, 4 melts to a run, 4 runs (400 to 401 atoms): 6,822 to 7,426 s each on 4 vCPUs (AMD EPYC).", "a learned potential's quench of 6 small cells in LAMMPS (79 atoms): 278 s on 4 vCPUs (AMD EPYC).", "r²SCAN-D3 relaxation, 6 runs (79 to 80 atoms): 119 to 247 s each on 16 vCPUs (AMD EPYC).", "r²SCAN-D3 single point, 6 runs (79 to 80 atoms): 12 to 20 s each on 16 vCPUs (AMD EPYC, Intel Xeon).", "HSE06 single point, 6 runs (79 to 80 atoms): 29 to 60 s each on 16 vCPUs (AMD EPYC)."]}